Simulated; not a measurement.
{"formula": "MgV3Ru4", "space_group": "P4/mmm", "property": "plasma frequency and Fermi velocity", "method": {"name": "r²SCAN", "program": "The DFT code and BoltzTraP2 26.3.1", "known_error": "In our tests on 28 metals, its plasma frequencies missed the measured ones by 13% in the median and were mostly too high, most of all in the magnets Fe and FeSn, at 1.7 and 2.6 times the measured."}, "notes": ["BoltzTraP2 interpolated the bands from 198 irreducible k-points. The sums over the Fermi surface are at 300 K, without spin–orbit coupling. The plasma frequency is Drude's, unscreened. All electrons are taken to have one mean free path λ, which isn't calculated. Correlations that make electrons heavier are left out.", "These are the figures of the magnetic order that is given, and can change much with that order."], "caution": "The crystal's structure or ground state is in some doubt; see the notes after the results.", "values": {"plasma_frequency_eV": 3.47, "rms_fermi_velocity_1e5_m_per_s": 3.15, "resistivity_times_mean_free_path_1e-16_ohm_m2": 16.0, "lowest_plasma_frequency_eV": 1.38, "highest_plasma_frequency_eV": 4.14, "resistivity_times_mean_free_path_along_best_axis_1e-16_ohm_m2": 11.2, "resistivity_times_mean_free_path_along_worst_axis_1e-16_ohm_m2": 111, "spin_polarisation_of_current_percent": 11}, "structure": {"cell": {"a": 2.995, "c": 12.28}, "sites": [["Mg", "1a", 0, 0, 0], ["V", "1b", 0, 0, 0.5], ["V", "2g", 0, 0, 0.2498], ["Ru", "2h", 0.5, 0.5, 0.1438], ["Ru", "2h", 0.5, 0.5, 0.3801]], "relaxed_in": "r²SCAN", "starting_structure": "a guess, made by putting other elements into another crystal's structure, and relaxing or resizing it with learned potentials"}, "ground_state": {"method": "r²SCAN", "program": "dft", "energy_above_hull_meV_per_atom": 4, "magnetic_order": "ferromagnetic", "kind_of_order_is_decided_in_this_method": false}, "notes_on_the_results": {"notes": ["The plasma frequency is 4.14 eV in the ab plane and 1.38 along c, with a root mean square of 3.47.", "The resistivity times λ is 11.2 × 10⁻¹⁶ Ω m² in the ab plane and 111 along c, with a harmonic mean of 16.0.", "The mean plasma frequency is 2.59 eV for the majority spin and 2.31 eV for the minority spin, which add in squares. In these sums the two spins have 0.38 and 0.26 states per eV and atom, with root-mean-square velocities of 3.06 and 3.28 × 10⁵ m/s. With one relaxation time, the current's spin polarisation is 11%, in favour of the majority spin.", "The remaining notes are on the crystal's structure and ground state.", "The magnetic order is undecided, since the lowest states are too close to rank with confidence. DFT often gives a metal weak moments that the real one lacks, so this one's may not be real."]}, "run_times": {"this_property": ["r²SCAN single point with band energies, 3 runs (8 atoms, 784 k-points, spin-polarised): from 15 s (bands at 84 k-points) to 23 s (bands at 320 k-points) on 16 vCPUs (AMD EPYC), summing to 57 s.", "BoltzTraP2, band interpolation and Boltzmann transport, 2 runs (8 atoms, 18 bands): 13 s (84 irreducible k-points) and 18 s (198 irreducible k-points) on 4 vCPUs (AMD EPYC).", "Together these used 17 vCPU-minutes."]}}